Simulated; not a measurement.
{"film": "amorphous In–Ga–Zn oxide (In:Ga:Zn = 2:1:3)", "defect": "one added F", "series": "Added F atoms in amorphous In–Ga–Zn oxide (In:Ga:Zn = 2:1:3), from site to site", "method": "Plane-wave PAW DFT in our DFT code, at the one k-point (¼, ¼, ¼) and at the film's own fixed lattice. r²SCAN found the structures, with the middle of a smooth cutoff at 330 eV in the searches and then at 540 eV. HSE06, DD-PBE0 and HISS are single points at those structures, at 510 eV. DD-PBE0 has 1/ε∞ = 0.26 of exact exchange, by the film's calculated ε∞, and HISS is a double range-separated hybrid. An even number of electrons was relaxed without spin, and then tested for a lower magnetic state in r²SCAN, but not in the hybrids. \"HSE06, relaxed\" is no single point, but has each structure converged again in HSE06. At each charge DFT relaxed starting structures about the site. Where a first round of those gave a form of the wanted sort, with an even number of electrons, a learned potential proposed more. The lowest form of that sort was taken, which needn't be the lowest in the cell. Where hops were searched, it then settled, step by step, into any lower minimum that it reaches with its charge kept, either over less than 0.2 eV or, if that minimum is no hop away, by a way no higher than its lowest hop. The film wasn't annealed about it. Only the ion F⁻ was searched, between the film's atoms or in the place of an O that it pushes out. The first starts lay within about 3.5 Å of the chosen O, and were followed wherever they relaxed to. A hop moves the defect by over 1.5 Å, or changes which anions are bonded to each other. It keeps its charge all the way, and in r²SCAN has a barrier back of at least 0.15 eV. Ways on which the charge leaves for a band weren't aimed at, and don't count. A move of under 2.5 Å counts only if the ion both loses a metal and gains one. Changing places with an O was hardly searched. A hop may only cross the void that it's in, and leaving that can take several times as much, so the lowest doesn't show how mobile it is. A hop's barrier is r²SCAN's highest saddle over the start, with no zero-point energy or correction for images. Where it has several, those within 0.1 eV of that one were tested too, and some lower ones, as where its prefactor is large. Its rate adds the waiting time over any of them that lengthens the wait by a quarter or more in some method. An untested one may still be the slowest. A rate is along that one way, and counts no time in any minimum but the start. A hop's end may fall further. A single hop may be undone, so these aren't the activation energies of diffusion. Climbing-image nudged elastic bands (NEBs) ran towards the likeliest neighbouring minima. A saddle was sought at each hump, and any that converged was relaxed down both sides, until saddles, or NEBs with no hump, joined the two ends, or a few rounds had run. The lowest hops found are given, with each sort of end in turn. Rates are from harmonic transition-state theory with quantum modes and no thermal expansion, times Skodje and Truhlar's tunnelling factor for a parabolic barrier. A prefactor is one saddle's rate divided by exp(−barrier/kT), so it includes the zero-point energy, which the barrier leaves out. Every method's rate has r²SCAN's prefactor, in which any other mode within 15 cm⁻¹ of zero counts as 15. The modes are the whole cell's, at the lower cutoff. Structures and charges are r²SCAN's. A way that was still unjoined after a few rounds of NEBs was dropped, unless those put it under every joined hop, in which case more were run. In, Ga and Zn count as bonded to O, F or N within 2.65, 2.35 and 2.5 Å, and to Cl within 0.35 more. Two anions are bonded within 2.1 Å, or 2.3 with Cl. A metal's count of O leaves out an added O₂. Its bond to O is broken or made if it passes that length by 0.15 Å on both sides.", "film's_making": "The film is modelled by 7 cubic, periodic and stoichiometric cells of 162 atoms, with no surface and no hydrogen of their own. A learned potential cooled each from a melt, at 10 K/ps from 1,900 to 700 K, at no pressure. 3 more of this film's cells were dropped for beginning to crystallise. r²SCAN relaxed the cells to zero pressure, though a cube keeps a shear stress of about 1 GPa, and aged them: it put a vacancy (neutral, and +2) or a proton at each O, or a hydride beside each metal atom, relaxed, undid that and relaxed again, and kept any form that was over 0.04 eV lower with no O–O or metal–metal bond. A wider search can still find lower ones. A sputtered or ALD film isn't made so, and its structure may differ.", "known_errors": "At 14 sites of seven such defects in two compositions, r²SCAN's search was repeated with about twice the starts and paths. Two, of F and Cl in an O's place, found lower starts and hadn't ended. Of the others' 14 lowest barriers, eight stayed within 0.05 eV, and six fell, by 3 to 23%, so a lower hop is often missed. Converged again in cells four times as large, in r²SCAN at the lower cutoff, 13 barriers moved by 0.06 eV (root mean square; 4% of their mean), and one of them by about 20%. Another, which moves 26 atoms, didn't converge there. At the same structures, 94 r²SCAN barriers, none of them O₂'s, differed in VASP by 0.05 eV (root mean square; 4% of their mean), and the oxide ion's by 9%. Against the RPA at the same structures, 131 barriers of F, Cl, N₂ and the oxide ion differed by 8% in r²SCAN, 4% in HSE06, 5% in DD-PBE0 and 14% in HISS (root mean squares, over their mean of 1.3 eV). These defects' prefactors weren't tested, and nor was the harmonic approximation.", "lab_check": "We know of no measured barrier or rate that is surely this defect's, so these values are unchecked.", "cell": {"atoms": "In24 Ga12 Zn36 O90", "side_Å": 12.56, "film's_density_g/cm³": 6.06}, "site": "cell 1, site 143, an O that was chosen at random, apart from its cell's others", "charges": [{"charge": "−1", "start": {"it_is": "a fluoride ion", "its_anions": [{"atom": "F", "its_metals_(and_how_many_O_each_has)": "Zn at 1.95 Å (3 O), Zn at 1.96 Å (3 O), In at 2.60 Å (5 O)", "Bader_charge_e": -0.8}]}, "search": "21 relaxations at neighbouring places, 29 NEBs and 26 saddles, some of which may be the same", "hops": [{"hop": "F moves to another place", "its_move_Å": 2.64, "its_metals": {"kept": "Zn", "lost": "InZn", "gained": "Ga"}, "saddles_on_the_way": 1, "film's_change": {"furthest_move": "F by 2.64 Å", "move_over_0.5_Å": "1 F and 2 O", "bonds_broken": "1 In–O and 2 Zn–O", "bonds_made": "1 In–O and 1 Ga–O"}, "saddle": {"its_unstable_mode_moves_most": "F", "its_anions": [{"atom": "F", "its_metals_(and_how_many_O_each_has)": "Zn at 1.88 Å (3 O), Zn at 1.93 Å (4 O)", "Bader_charge_e": -0.8}], "atoms_within_3.5_Å_of_the_moving_F_xyz": "F 0.00 0.00 0.00; Zn -0.95 -1.11 -1.18; Zn 0.09 1.61 1.05; O 2.22 0.86 0.45; O 0.82 -1.62 -1.95; In 2.45 -0.40 -1.14; O -2.49 -1.22 0.01; O 0.99 -1.02 2.51; O -1.30 1.11 2.33; O -1.01 2.85 -0.13; O -1.60 0.24 -2.57; Zn -0.90 -0.65 2.93", "imaginary_wavenumber_cm⁻¹": 69}, "end": {"it_is": "a fluoride ion", "its_anions": [{"atom": "F", "its_metals_(and_how_many_O_each_has)": "Zn at 2.00 Å (3 O), Ga at 2.01 Å (5 O)", "Bader_charge_e": -0.81}]}, "end_over_the_start_eV": {"r²SCAN": 0.07, "HSE06": 0.18, "DD-PBE0": 0.19, "HISS": 0.31, "HSE06, relaxed": 0.17}, "barrier_eV": {"r²SCAN": 0.3, "HSE06": 0.35, "DD-PBE0": 0.35, "HISS": 0.42, "HSE06, relaxed": 0.34}, "barrier's_range_across_methods": {"eV": 0.11, "percent_of_their_mean": 32}, "zero-point_change_eV": -0.02, "rates": {"100 °C": {"prefactor_THz": 57.0, "log10_of_the_rate_per_second": {"r²SCAN": 9.6, "HSE06": 9.1, "DD-PBE0": 9.0, "HISS": 8.1, "HSE06, relaxed": 9.2}, "range_in_decades": 1.5}, "250 °C": {"prefactor_THz": 57.0, "log10_of_the_rate_per_second": {"r²SCAN": 10.8, "HSE06": 10.4, "DD-PBE0": 10.3, "HISS": 9.7, "HSE06, relaxed": 10.5}, "range_in_decades": 1.1}, "400 °C": {"prefactor_THz": 56.0, "log10_of_the_rate_per_second": {"r²SCAN": 11.5, "HSE06": 11.2, "DD-PBE0": 11.1, "HISS": 10.6, "HSE06, relaxed": 11.2}, "range_in_decades": 0.8}}}, {"hop": "F moves to another place", "its_move_Å": 4.87, "its_metals": {"kept": "none", "lost": "InZn2", "gained": "In2Zn"}, "saddles_on_the_way": 2, "film's_change": {"furthest_move": "F by 4.87 Å", "move_over_0.5_Å": "1 F, 1 O and 1 Zn", "bonds_broken": "2 Zn–O", "bonds_made": "1 In–O"}, "saddle": {"its_unstable_mode_moves_most": "O", "its_anions": [{"atom": "F", "its_metals_(and_how_many_O_each_has)": "In at 2.21 Å (5 O), In at 2.24 Å (5 O), Zn at 2.42 Å (4 O), In at 2.54 Å (5 O)", "Bader_charge_e": -0.81}], "moving_O's_metals": "In at 2.06 Å (5 O), In at 2.12 Å (5 O), In at 2.13 Å (6 O)", "atoms_within_3.5_Å_of_the_moving_O_xyz": "O 0.00 0.00 0.00; In -1.64 -0.02 -1.24; In 1.64 0.63 -1.18; In 0.74 -0.34 1.96; F -0.21 1.55 -1.97; O -1.08 -1.64 1.82; O 2.55 0.62 0.81; Zn -1.12 -2.70 0.13; O 2.55 -1.40 -1.16; Zn 1.53 -2.76 -0.20; Zn -2.65 -0.62 1.68; O 1.93 -2.08 1.60; O -0.79 -0.77 -3.07; O 1.72 2.81 -0.75; O -3.34 0.60 0.25; O 0.10 -3.12 -1.48; O -0.18 1.10 3.28; O -2.70 -2.01 -0.90; In -0.25 3.46 -0.30", "imaginary_wavenumber_cm⁻¹": 86}, "end": {"it_is": "a fluoride ion", "its_anions": [{"atom": "F", "its_metals_(and_how_many_O_each_has)": "Zn at 2.06 Å (4 O), In at 2.12 Å (6 O), In at 2.55 Å (6 O)", "Bader_charge_e": -0.8}]}, "end_over_the_start_eV": {"r²SCAN": 0.73, "HSE06": 0.88, "DD-PBE0": 0.89, "HISS": 1.01}, "barrier_eV": {"r²SCAN": 0.94, "HSE06": 1.05, "DD-PBE0": 1.05, "HISS": 1.09, "HSE06, relaxed": 1.06}, "barrier's_range_across_methods": {"eV": 0.14, "percent_of_their_mean": 14}, "zero-point_change_eV": -0.04, "rates": {"100 °C": {"prefactor_THz": 220.0, "log10_of_the_rate_per_second": {"r²SCAN": 1.6, "HSE06": 0.2, "DD-PBE0": 0.2, "HISS": -0.4, "HSE06, relaxed": 0.0}, "range_in_decades": 2.0}, "250 °C": {"prefactor_THz": 210.0, "log10_of_the_rate_per_second": {"r²SCAN": 5.2, "HSE06": 4.2, "DD-PBE0": 4.2, "HISS": 3.8, "HSE06, relaxed": 4.1}, "range_in_decades": 1.4}, "400 °C": {"prefactor_THz": 210.0, "log10_of_the_rate_per_second": {"r²SCAN": 7.3, "HSE06": 6.5, "DD-PBE0": 6.5, "HISS": 6.2, "HSE06, relaxed": 6.4}, "range_in_decades": 1.1}}, "notes": ["At the end, relaxing in HSE06 led to another structure, with a move of 0.5 Å, so that has no value."]}], "barriers_of_the_other_hops_that_were_found,_in_r²SCAN_at_the_lower_cutoff_eV": [1.0, 1.44, 1.45, 1.79], "notes": ["r²SCAN's search also met a minimum 0.16 eV under the start, with the defect 5.7 Å away and 6 of the atoms moved by over 0.5 Å."]}], "note_on_the_runs": "A run of rough relaxations has up to four, with the time of all and the steps of the longest.", "run_times": ["rough r²SCAN relaxations of a search, in our DFT code, 6 runs (163 atoms): 255 to 1,105 s each on 4 vCPUs (AMD EPYC, Intel Xeon).", "rough r²SCAN bands, with their saddles and descents, in our DFT code, 29 runs (163 atoms): 241 to 5,175 s each on 4 vCPUs (AMD EPYC, AMD EPYC 9755, Intel Xeon).", "r²SCAN saddle search and single point, in our DFT code, 2 runs (163 atoms): 252 to 331 s each on 8 vCPUs (AMD EPYC 9755).", "single points in HSE06, DD-PBE0, HISS, with the search for lower states, in our DFT code, 4 runs (163 atoms): 37 to 82 s each on one H100.", "HSE06 saddle search and single point, in our DFT code, 2 runs (163 atoms): 28 s each on one H100.", "r²SCAN relaxation and single point, in our DFT code, 2 runs (163 atoms): 157 to 311 s each on 8 vCPUs (AMD EPYC, Intel Xeon).", "HSE06 relaxation and single point, in our DFT code, 2 runs (163 atoms): 25 to 26 s each on one H100.", "the whole cell's rough r²SCAN force constants, by finite differences, in our DFT code, 3 runs (163 atoms): 189 to 227 s each on one H100."]}